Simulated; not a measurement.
{"title": "Ordered monolayers of R–SH (R = dodecyl) on bare α-Al₂O₃(1-102)", "method": "Plane-wave PAW DFT in VASP 6.6.1, at 0 K with no vibrations. rev-vdW-DF2 relaxed the structures, and r²SCAN+rVV10, optB88-vdW and BEEF-vdW are single points on those. The three vdW-DFs use VASP's recommended PAW datasets at 500 eV, and r²SCAN+rVV10 harder ones at 600 eV. The single points have real-space projectors, a dipole correction and on a metal a finer mesh of k-points than the relaxations. Smearing is Gaussian, of 0.15 eV on a metal and otherwise 0.03, and energies are extrapolated to none. At each density, rigid molecules with extended chains were packed from random starts, the learned potential PET-MAD-S with D3 relaxed and varied the best of those, and DFT relaxed the lowest few. The free molecule is the lowest of up to four conformers, with its chain extended. A second search on the potential began from the lowest arrangements of the heads and their protons that it had found with ethyl tails.", "known_errors": "This kind of calculation missed our marks against measured monolayers, each of which was compared at its measured density, or else at the one with the lowest energy per molecule. For 33 layers the change of work function was off by 0.5 to 0.6 eV (69 to 87%, by the functional), mostly too negative, which is about as poor as guessing one value. Only 8 of those were measured from a clean face, and there rev-vdW-DF2 was off by 0.4 eV (56%). The tilts of 22 were off by 23° (109%), mostly too large. The thicknesses of 13 were off by 18%, and the densities of 18 by 19%, both mostly too small. The energies are unchecked. A second, harder search of 55 random layers found a packing over 0.1 eV lower for 3 of them, by up to 0.3 eV (16%). It moved their changes of work function, which depend strongly on the packing, by about 0.14 eV (12%) on average, and by up to 1.6 eV. Finer k-points moved 16 layers' energies by at most 0.02 eV (0.3% on average). The layer is a perfect crystal with at most three molecules in its cell, on a flat face. So small a cell can space the heads unevenly, which overstates a layer's crowding. A real layer has disordered chains, domains and pinholes, and may rebuild the face, as thiolates do on Cu, Ag and Au by binding adatoms. The search started from the stated form of the head, with acidic protons free to move, so another form may be lower. No barrier to forming the layer, or to its falling apart, was calculated. The energies leave out the entropy that a gas loses on binding, and any solvent, so they don't by themselves say which density forms. ", "face": {"name": "bare α-Al₂O₃(1-102)", "made": "The slab was cut from the bulk crystal, with 3 layers of five planes, of which the lowest is held. Its back is bare and relaxed. It keeps the lattice constants of r²SCAN+rVV10, and was relaxed again in each layer's own cell."}, "molecule": {"formula": "C₁₂H₂₆S", "smiles": "SCCCCCCCCCCCC", "R": "dodecyl"}, "equation": "R–SH → RS* + H*", "notation": "* marks what is on the face, and a negative energy is downhill from the clean face and the gas. The H* is on one of the face's anions. A tilt is from the face's normal, and the thickness runs from the clean face's highest atom to each molecule's highest, both other than H, and is averaged over the cell's molecules. The change of work function is that of the vacuum level over the face, against that under the slab. It leaves out band bending.", "layers": [{"molecules_per_nm²": 4.11, "area_per_molecule_Å²": 24.3, "molecules_in_the_cell": 1, "k_points": "4×3", "energy_of_the_equation_per_molecule_eV": {"rev-vdW-DF2": -2.42, "r²SCAN+rVV10": -2.57, "optB88-vdW": -2.88, "BEEF-vdW": -1.76}, "energy_per_area_in_rev-vdW-DF2_eV_per_nm²": -9.9, "change_of_work_function_eV": {"rev-vdW-DF2": 0.23, "r²SCAN+rVV10": 0.32, "optB88-vdW": 0.25, "BEEF-vdW": 0.33}, "tilt_of_each_tail_degrees": [46], "thickness_Å": 12.5, "gauche_bonds_within_the_cell's_tails": 0, "each_molecule's_bonds_to_the_face_Å": ["S–Al 2.31"], "packings_relaxed_with_the_potential": 195, "DFT's_other_packings_above_it_eV_per_molecule": [0.05, 0.11]}, {"molecules_per_nm²": 2.74, "area_per_molecule_Å²": 36.5, "molecules_in_the_cell": 2, "k_points": "2×3", "energy_of_the_equation_per_molecule_eV": {"rev-vdW-DF2": -2.23, "r²SCAN+rVV10": -2.31, "optB88-vdW": -2.65, "BEEF-vdW": -1.79}, "energy_per_area_in_rev-vdW-DF2_eV_per_nm²": -6.1, "change_of_work_function_eV": {"rev-vdW-DF2": 0.16, "r²SCAN+rVV10": 0.24, "optB88-vdW": 0.17, "BEEF-vdW": 0.24}, "tilt_of_each_tail_degrees": [56, 64], "thickness_Å": 9.7, "gauche_bonds_within_the_cell's_tails": 0, "each_molecule's_bonds_to_the_face_Å": ["S–Al 2.31", "S–Al 2.32"], "packings_relaxed_with_the_potential": 462, "DFT's_other_packings_above_it_eV_per_molecule": [0.05, 0.12, 0.15]}], "between_the_densities": {"molecules_per_nm²_with_the_lowest_energy_per_molecule": {"rev-vdW-DF2": 4.11, "r²SCAN+rVV10": 4.11, "optB88-vdW": 4.11, "BEEF-vdW": 2.74}, "one_density_is_within_0.05_eV_of_the_lowest_in_every_method": true, "energy_of_each_added_molecule_eV": {"from 2.74 to 4.11 per nm²": {"rev-vdW-DF2": -2.8, "r²SCAN+rVV10": -3.1, "optB88-vdW": -3.3, "BEEF-vdW": -1.7}}, "note": "An added molecule's energy is a small difference between two layers, which magnifies their errors several times."}, "structure_of_one_layer": {"molecules_per_nm²": 4.11, "cell_Å": [[4.185, -2.254, 0.0], [2.429, 4.509, 0.0], [0.0, 0.0, 48.0]], "atoms_Å": ["O 1.94 0.21 1.00 held", "O 2.41 2.87 1.00 held", "Al 1.07 1.70 1.41 held", "Al 4.14 2.96 1.41 held", "O 4.37 1.15 1.92 held", "O 3.61 -1.35 1.92 held", "Al 2.88 0.31 2.69 held", "Al 6.16 1.46 2.69 held", "O 1.77 1.75 3.13 held", "O 3.79 3.58 3.13 held", "O 5.49 1.72 4.43", "O 3.48 -0.10 4.43", "Al 4.41 3.18 4.82", "Al 5.29 -0.20 4.82", "O 1.23 0.34 5.54", "O 2.91 2.35 5.54", "Al 2.17 4.02 6.26", "Al 3.04 0.64 6.24", "O 2.84 -1.28 6.61", "O 4.85 0.55 6.63", "O 2.34 0.90 7.95", "O 2.76 3.62 7.96", "Al 5.46 0.14 8.38", "Al 2.13 -1.02 8.31", "O 4.69 1.81 9.11", "O 3.94 -0.69 9.15", "Al 3.13 1.00 9.65", "Al 2.27 4.28 9.95", "O 2.18 2.43 10.08", "O 1.72 -0.20 10.15", "S 5.80 2.70 12.06", "C 4.56 1.47 12.60", "C 3.76 2.01 13.78", "C 2.70 1.03 14.30", "C 1.94 1.59 15.51", "C 0.89 0.63 16.05", "C 0.14 1.17 17.26", "C -0.91 0.21 17.82", "C -1.65 0.75 19.04", "C -2.70 -0.21 19.59", "C -3.44 0.30 20.82", "C -4.48 -0.68 21.35", "C -5.21 -0.17 22.60", "H 5.06 0.52 12.83", "H 3.84 1.25 11.77", "H 3.29 2.96 13.49", "H 4.47 2.25 14.60", "H 1.98 0.80 13.49", "H 3.18 0.07 14.57", "H 2.66 1.83 16.31", "H 1.47 2.55 15.24", "H 0.17 0.39 15.24", "H 1.37 -0.33 16.32", "H -0.35 2.13 17.00", "H 0.87 1.42 18.06", "H -0.43 -0.75 18.08", "H -1.64 -0.03 17.02", "H -0.92 0.99 19.84", "H -2.13 1.72 18.79", "H -2.22 -1.18 19.82", "H -3.44 -0.44 18.79", "H -3.92 1.27 20.59", "H -2.70 0.53 21.62", "H -4.00 -1.64 21.57", "H -5.22 -0.89 20.55", "H -5.71 0.79 22.40", "H -4.50 -0.01 23.43", "H -5.97 -0.89 22.94", "H 2.09 -0.77 10.93"]}, "run_times": ["rev-vdW-DF2 relaxation of a molecule in VASP, with the learned potential PET-MAD-S choosing the steps, 2 runs (39 atoms): 254 to 431 s each on 32 vCPUs (AMD EPYC).", "single points of a molecule in VASP, in rev-vdW-DF2, optB88-vdW, BEEF-vdW (39 atoms): 370 s on 32 vCPUs (AMD EPYC).", "single points of a molecule in VASP, in r²SCAN+rVV10 (39 atoms): 375 s on 32 vCPUs (AMD EPYC).", "search over packings with the learned potential PET-MAD-S and D3, 6 runs (39 to 69 atoms): 165 to 410 s each on 16 vCPUs (AMD EPYC, Intel Xeon).", "rev-vdW-DF2 relaxation in VASP, with the learned potential PET-MAD-S choosing the steps, 10 runs (69 to 168 atoms): 320 to 2,357 s each on 32 vCPUs (AMD EPYC, Intel Xeon).", "rev-vdW-DF2 relaxation in VASP, with the learned potential PET-MAD-S choosing the steps, 2 runs (30 atoms): 349 to 410 s each on 16 vCPUs (AMD EPYC).", "single points in VASP, in rev-vdW-DF2, optB88-vdW, BEEF-vdW, 3 runs (69 to 168 atoms): 344 to 973 s each on 32 vCPUs (AMD EPYC, Intel Xeon).", "single points in VASP, in r²SCAN+rVV10, 4 runs (30 to 168 atoms): 324 to 1,756 s each on 32 vCPUs (AMD EPYC).", "single points in VASP, in rev-vdW-DF2, with spin, 2 runs (69 to 168 atoms): 184 to 991 s each on 32 vCPUs (AMD EPYC, Intel Xeon).", "single points in VASP, in rev-vdW-DF2, optB88-vdW, BEEF-vdW (30 atoms): 411 s on 16 vCPUs (AMD EPYC).", "search over packings with the learned potential PET-MAD-S and D3, 6 runs (108 to 168 atoms): 606 to 2,039 s each on 32 vCPUs (AMD EPYC)."]}